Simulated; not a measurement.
{"material": "Pm-3m RuAl(100) on I4/mmm Ba₂SnO₄(001)", "family": "metals on semiconductors and insulators", "design": {"substrate": "Ba2SnO4", "film": "RuAl", "fit": 1}, "method": "One abrupt interface between two stoichiometric slabs in vacuum, at 0 K, with the film strained to the substrate. Indices are on the axes of each space group's standard setting. Each crystal was relaxed beforehand in r²SCAN+rVV10 in VASP. The learned potential PET-MAD ranked its faces and endings, and with D3 chose the arrangement, and but for magnetic metals and some other magnets set the film's thinning and inner displacements and each slab's far face, which DFT holds as they are. r²SCAN+rVV10 in our DFT code (PAW, 480 eV, dipole correction) relaxed up to 6 Å on each side of the interface, and the same atoms of each slab alone, for up to three pairs of endings. The values are those of the pair with the highest work of separation less the cost of its two cuts, which is the potential's less what the bare slabs gain in DFT. Band edges are those of the unstrained bulk crystals in HSE06, plus any spin–orbit shift from r²SCAN in VASP, lined up by the atoms' potentials in each slab's middle, and followed to the interface along any field there.", "check_against_measurements": {"summary": "The barriers were compared with published measurements on 249 pairs, whatever face was measured and with a pair's two barriers related by its measured gap, and were 0.45 eV off for electrons and 0.53 for holes (root mean square), with the largest misses on wide gaps. Their differences between two substrates under one metal beat predicting none, though for electrons only narrowly without the gaps of over 5 eV, but those between two metals on one substrate didn't: they were 0.44 eV off against 0.38, though 70% of those measured at 0.2 eV or more had the right sign. The works were compared with those of 62 pairs, mostly from liquid drops on ceramics or glass and then raised by 28% (the median by which the solid metals' calculated surface energies exceed their liquids' measured surface tensions), and were 0.76 J/m² too high on average, most of all on nitrides, SiC and diamond, and their differences were worse than predicting none (1.04 against 0.54 J/m²). The dipole is unchecked. Where two metals' barriers were calculated to differ by 0.65 eV or more, the measured difference was typically a third of that, so a ranking of metals is the calculation's, and may not hold in real contacts. The 25 electron barriers that were calculated at 0.6 eV or less, with 1.5 eV or more for holes, were 0.5 eV too low on average. About a fifth of the library was added after this comparison: most of its magnets, ordered alloys and semimetals, every crystal of over 24 atoms, and those with Pr, Nd or a noble gas. Eleven electron barriers with those metals, seven of them Cr's, were then 0.77 eV off, or 0.43 without Cr on BN, which was 2.2 eV too low. Three more were stopped unfinished.", "properties": {"electron barrier": {"bar": "missed, with an error in a change of substrate of 0.63 eV, against a bar of 0.40 and 1.31 for predicting no change", "least_change_taken_as_resolved": "0.65 eV"}, "hole barrier": {"bar": "missed, with an error in a change of substrate of 0.80 eV, against a bar of 0.40 and 1.71 for predicting no change", "least_change_taken_as_resolved": "0.8 eV"}}, "failed": {"a barrier's change between two metals on one substrate": "an error of 0.44 eV, against a bar of 0.40 and 0.38 for predicting no change", "work of separation": "an error in a change of 1.04 J/m², against a bar of 0.45 and 0.54 for predicting no change"}}, "known_limit": "Against measurements of liquid metals on crystals with a gap, this method's works of separation did worse than predicting no change. They are those of ideal, clean faces, and can be many times the measured ones, above all on diamond, SiC and nitrides. Our DFT code often warns that a k-mesh, which is shifted off Γ, lacks the crystal's symmetry. For 107 bulk crystals with that warning, the HSE06 gaps were within 0.1 eV of VASP's. Its effect on the slabs is untested.", "warnings": ["Nothing tests how far the two crystals would react in time, or whether this interface could be grown. Other faces, endings or oxygen contents can give very different values."], "substrate": {"formula": "Ba2SnO4", "space_group": "I4/mmm", "lattice_lengths_A": [4.144, 4.144, 13.277], "face": "(001)", "cells_in_the_ending": 1, "outer_planes_before_relaxing": "BaO, SnO₂ at 2.1 Å", "on_the_relaxed_bare_face": "each element's outermost atom lies at a depth of 0.0 Å for O, 0.1 Å for Ba and 2.0 Å for Sn", "hse06_gap_eV": 4.42, "r2scan_rvv10_gap_without_spin_orbit_coupling_eV": 3.47, "spin_orbit_coupling_included": true, "bare_ionisation_energy_eV": 4.86, "bare_electron_affinity_eV": 0.44}, "film": {"formula": "RuAl", "space_group": "Pm-3m", "lattice_lengths_A": [2.979, 2.979, 2.979], "face": "(100)", "cells_in_the_ending": 1, "outer_planes_before_relaxing": "Ru, Al at 1.5 Å, Ru at 3.0 Å", "on_the_relaxed_bare_face": "each element's outermost atom lies at a depth of 0.0 Å for Ru and 1.5 Å for Al", "note": "The lattice lengths are the unstrained crystal's, and the bare levels the strained film's.", "bare_work_function_eV": 4.63}, "fit": "2 cells of RuAl(100) on 1 of Ba₂SnO₄(001), with [01-1] along [010], in 17.2 Å² and 37 atoms; the film is strained by −1.6% and −1.6% in the plane and +1.8% along its normal", "values": {"electron_barrier_eV": 1.11, "hole_barrier_eV": 3.31, "work_of_separation_J_per_m2": 1.38, "shortest_distance_across_A": 2.19, "interface_dipole_eV": 3.09}, "standard_errors": {}, "definitions": {"electron_barrier_eV": "The substrate's conduction edge less the Fermi level.", "hole_barrier_eV": "The Fermi level less the substrate's valence edge.", "work_of_separation_J_per_m2": "The energy to part the interface into two relaxed slabs, with the film still strained.", "shortest_distance_across_A": "The shortest distance between an atom of the substrate and one of the film.", "interface_dipole_eV": "How far joining raises the film's levels against the substrate's, from where a common vacuum level puts them."}, "search": ["the learned potential PET-MAD, with D3's dispersion, relaxed 32 placings of 2 pairs of endings, and has a work of separation of 1.46 J/m² for this one", "Ba₂SnO₄ ends, before relaxing and in one cell of its face, in BaO, SnO₂ at 2.1 Å", "RuAl ends, before relaxing and in one cell of its face, in Ru, Al at 1.5 Å, Ru at 3.0 Å"], "other_endings": ["in the same DFT with RuAl ending in Al, Ru at 1.5 Å, Al at 3.0 Å, which ranks 0.66 J/m² behind: electron barrier 0.21 eV, hole barrier 4.21 eV, dipole +2.53 eV and work of separation 0.75 J/m², with a bare work function of 3.18 eV for RuAl and Al–O nearest across (its joined cell's furthest atom, of O, moved 0.52 Å; less sure, for a field in a slab)"], "bonding": "shortest distance across 2.19 Å (Ru–O, the film's atom first); contacts within 1.17 times their covalent radii and 0.7 Å of both atoms' shortest: Ru–O 5.8 per nm² at 2.19 Å, Ru–Ba 5.8 per nm² at 2.61 Å", "structure": {"cell_A": [[4.144, 0.0, 0.0], [0.0, 4.144, 0.0], [0.0, 0.0, 43.2]], "symbols": "O Ba Sn O O Ba O O Ba Sn O O Ba O O Ba Sn O O Ba O Al Ru Al Ru Al Ru Al Ru Al Ru Al Ru Al Ru Al Ru", "substrate_atoms": 21, "positions_from_the_learned_potential_A": [[4.14, 0.0, 6.6], [2.07, 2.07, 6.69], [4.14, 0.0, 8.63], [2.07, 0.0, 8.64], [4.14, 2.07, 8.64], [2.07, 2.07, 10.58], [4.14, 0.0, 10.7], [2.07, 2.07, 13.2], [0.0, 0.0, 13.32], [2.07, 2.07, 15.27], [0.0, 2.07, 15.27], [2.07, 0.0, 15.27], [4.14, 4.14, 17.22], [2.07, 2.07, 17.34], [0.01, 4.14, 19.87], [2.08, 2.07, 19.94], [0.01, 4.14, 21.92], [2.08, 4.14, 21.95], [0.01, 2.07, 21.95], [2.07, 2.06, 23.81], [0.01, 4.14, 24.05], [0.01, 2.09, 36.6], [0.01, 0.02, 35.29], [0.01, 2.09, 33.74], [0.01, 0.02, 32.27], [0.01, 2.09, 30.77], [0.01, 0.02, 29.26], [0.02, 2.09, 27.75], [0.0, 0.02, 26.14], [2.08, 0.02, 36.6], [2.08, 2.09, 35.29], [2.08, 0.02, 33.74], [2.08, 2.09, 32.27], [2.08, 0.02, 30.77], [2.09, 2.09, 29.26], [2.08, 0.02, 27.75], [2.09, 2.09, 26.43]], "relaxed_positions_A": [[4.14, 0.0, 6.6], [2.07, 2.07, 6.69], [4.14, 0.0, 8.63], [2.07, 0.0, 8.64], [4.14, 2.07, 8.64], [2.07, 2.07, 10.58], [4.14, 0.0, 10.7], [2.07, 2.07, 13.2], [0.0, 0.0, 13.32], [2.07, 2.07, 15.27], [0.0, 2.07, 15.27], [2.07, 0.0, 15.27], [4.14, 4.14, 17.22], [2.07, 2.07, 17.34], [0.0, 4.15, 19.85], [2.08, 2.07, 19.96], [0.0, 4.15, 21.91], [2.08, 4.15, 21.9], [0.0, 2.07, 21.9], [2.08, 2.07, 23.83], [0.01, 4.15, 23.99], [0.01, 2.08, 36.63], [0.01, 0.01, 35.32], [0.01, 2.08, 33.77], [0.01, 0.01, 32.29], [0.01, 2.08, 30.79], [0.01, 0.01, 29.28], [0.01, 2.08, 27.79], [0.01, 0.01, 26.18], [2.08, 0.01, 36.63], [2.08, 2.08, 35.32], [2.08, 0.01, 33.77], [2.08, 2.08, 32.29], [2.08, 0.01, 30.79], [2.08, 2.08, 29.26], [2.08, 0.01, 27.79], [2.08, 2.08, 26.44]], "largest_force_eV_per_A": 0.012}, "run_times": ["structure search with the learned potential PET-MAD and D3 (37 atoms): 119 s on 16 vCPUs (AMD EPYC).", "r²SCAN+rVV10 potentials and edges of a bulk crystal in our DFT code (7 atoms): 5 s on 16 vCPUs (AMD EPYC).", "HSE06 band edges of a bulk crystal in our DFT code (7 atoms): 8 s on 16 vCPUs (Intel Xeon).", "r²SCAN+rVV10 relaxation of a slab in our DFT code, 2 runs (37 atoms): 448 to 656 s each on 16 vCPUs (Intel Xeon).", "r²SCAN+rVV10 single point of a slab in our DFT code, 4 runs (16 to 37 atoms): 15 to 70 s each on 16 vCPUs (AMD EPYC, Intel Xeon).", "r²SCAN+rVV10 relaxation of a slab in our DFT code, 3 runs (16 to 21 atoms): 24 to 30 s each on 16 vCPUs (Intel Xeon).", "r²SCAN+rVV10 single point of a slab in our DFT code (37 atoms): 286 s on 16 vCPUs (Intel Xeon)."]}